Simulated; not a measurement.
{"formula": "YScAu", "space_group": "Pnma", "property": "orbital make-up of the electronic states", "method": {"name": "r²SCAN, with Löwdin's projections of the states", "program": "our DFT code", "known_error": "In our tests on 61 crystals, our DFT code and VASP agreed within 0.05 eV on a centre and 1 point on a share nine times in ten, but another choice of orbitals often changes a share by 10 to 60% of itself, and typically moves a centre by 0.1 eV, or by 0.3 for an early metal's d and 0.7 for a metal's p."}, "notes": ["Our DFT code projects the states on free atoms' orbitals, made orthogonal by Löwdin's method, and our own script averages over energy, so counts and shares are approximate.", "A shell's centre is the mean energy of the middle 80% of its filled states, over all its element's atoms, and its marks are the means around their 10% and 90% points. Its count includes its share of the bonds, so a formally empty shell has one too.", "Energies are from the Fermi level, and states are counted down to −12 eV, or −17 for Y 4d and Sc 3d. A shell may have gaps between its marks, so its centre is a mean and needn't be a level. Weight in a distant band can pull a mark far out, and the centre too.", "Densities of states are of both spins, and are converged to about 5%, except beside narrow peaks and in dips. Those at the Fermi level are averaged over about 0.1 eV, so beside a steep edge they take in its tail.", "The rest of the states lies in shells that aren't named, such as most elements' outer s, or in no orbital, as between the atoms. Most metals' empty p shells aren't projected on, so their neighbours' counts and shares take in part of that weight.", "The d shells of Y and Sc are wide enough to take in part of the neighbours' states, so their weight in the filled states and at the Fermi level can be too high.", "These states are calculated without spin–orbit coupling, which would split Au 5d."], "caution": "The crystal's structure or ground state is in some doubt; see the notes after the results.", "values": {"filled_shells": {"Y 4d": {"electrons_per_atom": 2.1, "centre_eV": -1.74, "lower_mark_eV": -5.2, "upper_mark_eV": -0.2}, "Sc 3d": {"electrons_per_atom": 1.9, "centre_eV": -1.53, "lower_mark_eV": -5.2, "upper_mark_eV": -0.2}, "Au 5d": {"electrons_per_atom": 9.5, "centre_eV": -5.21, "lower_mark_eV": -5.5, "upper_mark_eV": -5.0}}, "states_at_the_fermi_level_per_eV_per_atom": 0.61, "mean_states_per_eV_per_atom_in_ranges_from_the_fermi_level": {"−1.5 to 0 eV": 0.75, "−0.3 to 0 eV": 0.88, "0 to 0.3 eV": 0.73, "0 to 1.5 eV": 1.09}, "shares_at_the_fermi_level_percent": {"Y 4d": 42, "Sc 3d": 33, "Au 5d": 3, "the rest": 22}, "states_at_the_fermi_level_per_eV_per_atom_of_its_element": {"Y 4d": 0.78, "Sc 3d": 0.59, "Au 5d": 0.05}}, "structure": {"cell": {"a": 7.055, "b": 4.773, "c": 8.472}, "sites": [["Y", "4c", 0.0209, 0.25, 0.1785], ["Sc", "4c", 0.142, 0.25, 0.5767], ["Au", "4c", 0.258, 0.25, 0.8967]], "relaxed_in": "r²SCAN", "starting_structure": "a guess, made by putting other elements into another crystal's structure, and relaxing or resizing it with learned potentials"}, "ground_state": {"method": "r²SCAN", "program": "our DFT code", "energy_above_hull_meV_per_atom": 0, "magnetic_order": "none"}, "notes_on_the_results": {"notes": ["Within 1.5 eV of the Fermi level the density of states, per eV and atom and averaged over about 0.1 eV, is highest (2.10) at +0.95 eV. Within 1.5 eV of the Fermi level it is lowest (0.30) at −1.35 eV.", "The remaining notes are on the crystal's structure and ground state.", "Learned potentials relaxed some other structures of this formula and put them higher, and DFT didn't calculate them, so one may still be lower."]}, "run_times": {"this_property": ["Our DFT code, r²SCAN single point with density of states (12 atoms, 200 k-points, 1,120-point k-mesh for the density of states): 39 s on 16 vCPUs (AMD EPYC)."]}}